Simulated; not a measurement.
{"formula": "Y2Pd6Sb3", "space_group": "P-62m", "property": "Bader charges", "method": {"name": "r²SCAN, with Bader's analysis of the density", "program": "our DFT code", "known_error": "In our tests on over 100 crystals, our DFT code's and VASP's mean charges of an element differed by 0.01 e in the median, and by about 0.3 e at most, in perchlorates, where our DFT code's match a calculation with all the electrons."}, "notes": ["A Bader charge is not an oxidation state: in a salt it's usually smaller, and in an alloy it also counts how the atoms share the space.", "Our own script averages the atoms' charges, and gives any maximum of the density on a bond between two like atoms of a non-metal or metalloid to those atoms.", "Electrons between the atoms, as in an electride, count as an atom's unless the density has a maximum there.", "The values leave out spin–orbit coupling."], "values": {"mean_charges_e": {"Y": 1.78, "Pd": -0.53, "Sb": -0.13}, "mean_basin_volumes_Å3": {"Y": 16.7, "Pd": 20.4, "Sb": 23.4}}, "structure": {"cell": {"a": 7.664, "c": 4.448}, "sites": [["Y", "2c", "1/3", "2/3", 0], ["Pd", "3f", 0.206, 0, 0], ["Pd", "3g", 0.7108, 0, 0.5], ["Sb", "3g", 0.3785, 0, 0.5]], "relaxed_in": "r²SCAN", "starting_structure": "a guess, made by putting other elements into a known structure and scaling its cell"}, "ground_state": {"method": "r²SCAN", "program": "our DFT code", "energy_above_hull_meV_per_atom": 148, "magnetic_order": "none"}, "run_times": {"this_property": ["Our DFT code, r²SCAN single point with Bader charges (11 atoms, 539 k-points): 50 s on 4 vCPUs (AMD EPYC)."]}}